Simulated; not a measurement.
{"title": "Electromigration barriers: the Ni antisite with a vacancy in Ni2Si", "crystal": {"formula": "Ni2Si", "structure": "δ phase", "space group": "Pnma (62)", "r²SCAN conventional cell's edges in Å, and its angles": [4.932, 3.698, 7.009, 90.0, 90.0, 90.0]}, "method": "Plane-wave PAW DFT in our DFT code, in a periodic cell of 144 sites, at the perfect crystal's lattice at 0 K, with no spin–orbit coupling or zero-point energy. The learned potential PET-MAD proposed the starting structures, and gives none of the values. Structures and vibrations are r²SCAN's, without spin, with 0.25 eV of Gaussian smearing and k-points about 0.26 Å⁻¹ apart. Energies are single points on an interpolated mesh that is three times as fine, extrapolated from 0.15 eV of smearing to none, each with a search for lower electronic and magnetic states at 0.32 Å⁻¹. PBEsol and RPBE take those structures, scaled to their own volumes of the crystal. The smooth cutoff's middle is 480 eV in r²SCAN and 360 eV in the others. Each energy is corrected to zero pressure, by r²SCAN's stress and bulk modulus. The vibrations of form 2, form 3, form 4, form 5, form 6, the saddle of hop 10, the saddle of hop 11 and the saddle of hop 13 were run separately, in 226 minutes on an H100, and aren't among its listed runs.", "lab_check": "This method missed its lab check. The main method differed from the measured values of 12 energies of vacancies' formation and migration by 12% on average; 5 elements' activation energies of self-diffusion by 3% on average; 5 elements' diffusion coefficients at high temperatures by a factor of 6.9 on average (all too low); 7 tracers' activation energies in compounds by 27% on average (5 too high); and 4 tracers' diffusion coefficients in compounds by a factor of 110 on average (all too low). Those are in Al, Co, Cu, Mo, MoSi2, Ni2Si, Ni3Al, NiAl, TiAl and W, and we found no firm value for Ru, Rh or Ir. Only the compounds' tracers were outside our limits. Compounds were taken as exactly stoichiometric, though a slight excess of one element can move their energies by more than these misses.", "our_tests": "In r²SCAN, in five or six crystals of high symmetry, cells of over twice the size moved 24 single defects' formation energies by 2% on average (0.13 eV at most), and 10 vacancies' barriers by 2% (0.08 eV). One of those cells' 9 searches for an interstitial missed its lowest form, by 0.2 eV. Denser k-points moved such energies by under 1% on average, and prefactors by up to threefold. A second search, on another potential, repeated 20 of 20 defects' barriers, and VASP's single points differed on 13 by under 1% on average (0.04 eV at most). A search can still miss a lower form or route. ", "about": "As this defect travels it carries 1 Ni atom with it and 2 Si atoms the other way. A migration barrier is the highest saddle of the lowest route found on which the defect advances without end, over the lowest form that has the same atoms, which needn't lie on that route. How much it carries depends on its number too, so the activation energy adds its formation energy, with atoms taken from or given to the bulk. That is an effective energy at 300 °C, with the chemical potentials that the bulk's single defects set at the exact composition. Rates are from classical harmonic transition-state theory, with the forms in equilibrium with each other, and are poor for barriers under about 0.15 eV. All methods use r²SCAN's vibrations of all the free atoms, in which any mode under 1.0 THz counts as that, but for a saddle's unstable one. Diffusion is that of a walk on the listed hops. A hop with no prefactor of its own takes that of r²SCAN's limiting one, and a form with no vibrations of its own takes the entropy of r²SCAN's lowest. The walk's count of parallel paths can be threefold off. The temperatures stand for a working chip, an accelerated test and the hottest step in making its wiring, at zero pressure. The current's force isn't calculated here. Lengths are in Å, volumes in Å³, charges in e and moments in μB. Bader charges are rough, and are left out where the program found their basins unstable.", "search": {"about": "The potential tried hops of near atoms of either element into an empty site, and of two in a chain where one alone fell back. The defect had to stay within about 5 Å across, with at most three further misplaced atoms or empty sites. It sought no saddle over 7 eV. r²SCAN screened the likely hops by single points, and refined the lowest routes by climbing-image elastic bands.", "on the potential": {"forms": 327, "elastic bands": 592}, "in r²SCAN": {"single points": 51, "relaxations": 13, "elastic bands": 14}}, "effective formation energy of its lowest form, eV": {"r²SCAN": 1.87, "PBEsol": 2.07, "RPBE": 1.68, "spread": "0.39 eV, or 21% of their mean size"}, "binding energy of form 1 against its parts far apart (Si vacancy and Ni on Si's site), in eV, positive if bound": {"r²SCAN": -0.03, "PBEsol": -0.03, "RPBE": -0.02}, "supercell": [[9.8632, 0.0, 7.0088], [9.8632, 0.0, -7.0088], [0.0, 11.0927, -7.0088]], "perfect crystal, in r²SCAN": {"Si": {"mean Bader charge": 0.57, "mean Bader volume": 10.3}, "Ni": {"mean Bader charge": -0.28, "mean Bader volume": 10.85}}, "forms, with energies over each method's lowest": [{"form": 1, "energy, eV": {"r²SCAN": 0.0, "PBEsol": 0.0, "RPBE": 0.0}, "in r²SCAN": {"parts": [{"part": "Si vacancy", "neighbours": {"Ni": "2 at 2.13, 1 at 2.20, 1 at 2.24, 1 at 2.31, 1 at 2.35, 1 at 2.47, 2 at 2.58, 1 at 2.69"}, "neighbours in the perfect cell": {"Ni": "4 at 2.30, 2 at 2.32, 1 at 2.39, 2 at 2.55, 1 at 2.69"}, "neighbours' mean Bader charges": {"Ni": -0.23}}, {"part": "Ni on Si's site", "neighbours": {"Ni": "1 at 2.35, 1 at 2.37, 3 at 2.38, 1 at 2.42, 1 at 2.44, 1 at 2.50, 1 at 2.60, 1 at 2.63", "Si": "1 at 2.77"}, "Bader charge": -0.02, "Bader volume": 10.6}], "the parts' distances from each other, from an antisite's lattice site": [3.98], "structure": {"elements, in order": "Si46Ni97", "positions": [[11.016, 2.7673, -0.8267], [11.4187, 0.9566, -4.2768], [8.7846, 0.9347, 0.8143], [15.7602, 2.7669, -0.8139], [6.1082, 0.9519, 2.6609], [18.3067, 2.7644, -2.6982], [8.803, 4.6025, 0.8111], [5.9954, 6.4612, -7.8209], [16.1731, 4.5873, -4.2923], [8.4319, 6.4632, -9.7106], [8.8282, 8.3328, -6.2005], [15.8509, 10.1726, -7.8096], [6.3721, 8.3344, -4.3166], [8.4348, 10.1886, -2.701], [13.7763, 0.9378, 0.7667], [10.9143, 2.7611, -7.7948], [11.3382, 0.9284, 2.7165], [3.4906, 2.7723, -2.7265], [13.7389, 4.6323, -6.2029], [10.8966, 6.443, -0.8167], [11.3889, 4.5809, -4.2564], [13.3522, 6.4398, -2.7172], [13.7856, 4.6047, 0.773], [10.8784, 6.4753, -7.8128], [11.2966, 4.6208, 2.6974], [3.5021, 6.4751, -2.7057], [13.752, 8.3256, -6.2062], [10.9099, 10.179, -0.7929], [11.281, 8.3169, -4.3102], [13.3638, 10.1669, -2.7093], [3.8789, 8.308, -6.2136], [10.9021, 10.1959, -7.8169], [1.442, 8.3293, -4.3062], [13.3244, 10.1954, -9.7293], [8.856, 0.9319, -6.2013], [5.8445, 2.7532, -0.7445], [6.3516, 0.9255, -4.2988], [8.4446, 2.7658, -2.691], [8.8367, 4.6095, -6.1996], [5.9825, 6.485, -0.8149], [6.3605, 4.6167, -4.309], [8.4479, 6.4631, -2.6991], [8.8433, 8.3182, 0.8066], [5.8695, 10.1878, -7.7636], [16.2305, 8.3189, -4.3115], [8.4379, 10.1824, -9.7018], [14.5836, 0.8688, -1.4629], [10.0835, 2.7741, -5.5538], [12.0939, 0.9337, -1.9836], [12.5507, 2.7977, -5.037], [13.783, 1.0148, -3.8319], [10.6988, 2.7617, -3.0683], [1.6429, 0.9208, 0.4375], [13.2759, 2.7732, -0.5039], [9.6435, 0.9321, 5.5692], [5.1647, 2.8814, 1.5153], [17.0269, 0.9413, -2.1218], [7.5938, 2.7202, 2.1095], [9.0919, 0.9331, 3.0822], [15.4731, 2.7768, -3.0302], [6.5334, 0.924, 0.4362], [8.1956, 2.7675, -7.4337], [9.644, 4.6036, -8.4485], [15.0064, 6.482, -5.5889], [17.0407, 4.6066, -2.079], [17.4673, 6.4518, -4.936], [9.0268, 4.6108, 3.0829], [15.6288, 6.463, -3.0941], [6.5558, 4.6444, 0.4121], [8.2584, 6.4651, -7.4248], [9.6559, 8.3196, -1.4431], [5.172, 10.0554, -5.5221], [7.1892, 8.3237, -2.069], [7.599, 10.2446, -4.9066], [9.0116, 8.3285, -3.9217], [5.7336, 10.1758, -3.0702], [6.5855, 8.2991, -6.6063], [18.1132, 10.1758, -7.426], [4.6976, 0.9205, -1.5397], [10.0709, 2.7745, 1.4121], [2.2404, 0.923, -2.0488], [12.5499, 2.7852, 2.0237], [13.9367, 0.9234, 3.0522], [10.7133, 2.7817, 3.925], [11.5039, 0.9296, 0.4452], [3.3078, 2.808, -0.4626], [14.5891, 4.6769, -1.4686], [10.0751, 6.4786, -5.5579], [12.1237, 4.5997, -2.0206], [12.5404, 6.4802, -4.9612], [13.8958, 4.588, -3.9071], [10.7112, 6.4566, -3.0928], [11.4643, 4.6309, -6.5827], [13.1586, 6.4632, -0.4272], [4.7233, 4.657, -1.4588], [10.0753, 6.4538, 1.4389], [2.2489, 4.6324, -2.0658], [2.6815, 6.4758, -4.9484], [4.0891, 4.6224, -3.9376], [10.7016, 6.4761, -10.0965], [11.516, 4.6122, 0.4248], [13.1499, 6.4786, -7.4344], [4.7266, 8.2902, -8.4616], [10.0652, 10.1789, -5.5688], [12.1199, 8.302, -2.0717], [12.5402, 10.1465, -4.9497], [13.9636, 8.31, -3.9244], [10.706, 10.1601, -3.0803], [11.4766, 8.3306, -6.5927], [3.3047, 10.1416, -7.4527], [14.584, 8.323, -8.4449], [10.0844, 10.1626, -12.5664], [12.1133, 8.3308, -9.0696], [2.69, 10.1484, -4.9772], [4.09, 8.3201, -3.9162], [10.7052, 10.1834, -10.0961], [11.4755, 8.3061, 0.4124], [13.1651, 10.1672, -7.4334], [9.6237, 0.954, -1.3981], [15.0298, 2.7683, 1.4579], [7.1753, 0.9225, -2.0528], [7.6303, 2.765, -4.9223], [9.0919, 0.9226, -3.9235], [5.7777, 2.7798, -3.0664], [16.4446, 0.9302, 0.4192], [8.1404, 2.7769, -0.4184], [9.6453, 4.5769, -1.4138], [5.1499, 6.4658, -5.5853], [7.1905, 4.6309, -2.0673], [7.6197, 6.4602, -4.9338], [9.0753, 4.6168, -3.9226], [5.7748, 6.4769, -3.0956], [6.5712, 4.6103, -6.5912], [8.2495, 6.4662, -0.4167], [9.6452, 8.342, -8.4445], [15.0148, 10.1752, -5.5772], [7.189, 8.3126, -9.0775], [17.4846, 10.1805, -4.9336], [9.0298, 8.3204, -10.93], [5.7796, 10.1603, -10.086], [16.4448, 8.3262, -6.5902], [8.1827, 10.1711, -7.4254], [4.0595, 0.934, 0.7973]]}}}, {"form": 2, "energy, eV": {"r²SCAN": 0.01, "PBEsol": 0.01, "RPBE": 0.02}, "in r²SCAN": {"parts": ["Si vacancy", "Ni on Si's site"], "the parts' distances from each other, from an antisite's lattice site": [3.7], "its vibrations' entropy over form 1's, with thermal expansion, in k": -0.2, "its share of these defects at 300 °C": 0.21}}, {"form": 3, "energy, eV": {"r²SCAN": 0.02, "PBEsol": 0.03, "RPBE": 0.03}, "in r²SCAN": {"parts": ["Si vacancy", "Ni on Si's site"], "the parts' distances from each other, from an antisite's lattice site": [4.83], "its vibrations' entropy over form 1's, with thermal expansion, in k": -0.1, "its share of these defects at 300 °C": 0.18}}, {"form": 4, "energy, eV": {"r²SCAN": 0.05, "PBEsol": 0.04, "RPBE": 0.05}, "in r²SCAN": {"parts": ["Si vacancy", "Ni on Si's site"], "the parts' distances from each other, from an antisite's lattice site": [3.77], "its vibrations' entropy over form 1's, with thermal expansion, in k": 0.0, "its share of these defects at 300 °C": 0.13}}, {"form": 5, "energy, eV": {"r²SCAN": 0.06, "PBEsol": 0.05, "RPBE": 0.07}, "in r²SCAN": {"parts": ["Si vacancy", "Ni on Si's site"], "the parts' distances from each other, from an antisite's lattice site": [4.93], "its vibrations' entropy over form 1's, with thermal expansion, in k": 0.0, "its share of these defects at 300 °C": 0.05}}, {"form": 6, "energy, eV": {"r²SCAN": 0.08, "PBEsol": 0.08, "RPBE": 0.08}, "in r²SCAN": {"parts": ["Si vacancy", "Ni on Si's site"], "the parts' distances from each other, from an antisite's lattice site": [3.98], "its vibrations' entropy over form 1's, with thermal expansion, in k": 0.2, "its share of these defects at 300 °C": 0.08}}, {"form": 7, "energy, eV": {"r²SCAN": 0.14, "PBEsol": 0.14, "RPBE": 0.15}, "in r²SCAN": {"parts": ["Si vacancy", {"part": "Ni on Si's site", "moment": 0.55}], "the parts' distances from each other, from an antisite's lattice site": [4.83]}}, {"form": 8, "energy, eV": {"r²SCAN": 0.34, "PBEsol": 0.32, "RPBE": 0.31}, "in r²SCAN": {"parts": ["Si vacancy", "Ni on Si's site"], "the parts' distances from each other, from an antisite's lattice site": [3.2]}}, {"form": 9, "energy, eV": {"r²SCAN": 0.56, "PBEsol": 0.45, "RPBE": 0.49}, "in r²SCAN": {"parts": [{"part": "Ni vacancy", "site's multiplicity and symmetry": "4, .m."}, "Ni on Si's site", "Ni on Si's site"], "the parts' distances from each other, from an antisite's lattice site": [2.29, 2.29, 3.7], "other atoms far off any site, with that distance": [["Si", 1.1]]}}, {"form": 10, "energy, eV": {"r²SCAN": 0.68, "PBEsol": 0.66, "RPBE": 0.65}, "in r²SCAN": {"parts": [{"part": "Ni vacancy", "site's multiplicity and symmetry": "4, .m."}, "Ni on Si's site", "Ni on Si's site"], "the parts' distances from each other, from an antisite's lattice site": [2.32, 2.55, 4.83]}}, {"form": 11, "energy, eV": {"r²SCAN": 0.74, "PBEsol": 0.64, "RPBE": 0.72}, "in r²SCAN": {"parts": [{"part": "Ni vacancy", "site's multiplicity and symmetry": "4, .m."}, {"part": "Ni on Si's site", "moment": 0.79}, {"part": "Ni on Si's site", "moment": 0.3}], "the parts' distances from each other, from an antisite's lattice site": [2.29, 2.69, 3.2]}}, {"form": 12, "energy, eV": {"r²SCAN": 0.82, "PBEsol": 0.77, "RPBE": 0.75}, "in r²SCAN": {"parts": ["Si vacancy", {"part": "Si on Ni's site", "site's multiplicity and symmetry": "4, .m."}, "Ni on Si's site", "Ni on Si's site"], "the parts' distances from each other, from an antisite's lattice site": [2.29, 3.77, 3.7, 2.3, 2.29, 3.77]}}, {"form": 13, "energy, eV": {"r²SCAN": 0.87, "PBEsol": 0.82, "RPBE": 0.79}, "in r²SCAN": {"parts": [{"part": "Ni vacancy", "site's multiplicity and symmetry": "4, .m."}, {"part": "Si on Ni's site", "site's multiplicity and symmetry": "4, .m."}, "Ni on Si's site", "Ni on Si's site", "Ni on Si's site"], "the parts' distances from each other, from an antisite's lattice site": [2.61, 2.32, 4.68, 2.32, 2.29, 2.3, 2.29, 3.77, 3.7, 3.77], "other atoms far off any site, with that distance": [["Ni", 0.61], ["Ni", 0.61]]}}], "hops, with energies likewise": [{"hop": 1, "from form": 2, "to form": 9, "moves": ["Ni goes 1.63 Å, from Ni's site to Si's site", "Si goes 1.01 Å, from Si's site to off the sites"], "saddle, eV": {"r²SCAN": 0.59, "PBEsol": 0.49, "RPBE": 0.53}}, {"hop": 2, "from form": 10, "to form": 3, "moves": ["Ni goes 1.88 Å, from Si's site to Ni's site"], "saddle, eV": {"r²SCAN": 0.85, "PBEsol": 0.82, "RPBE": 0.76}}, {"hop": 3, "from form": 12, "to form": 4, "moves": ["Ni goes 2.15 Å along about ⟨100⟩, from Si's site to Ni's site", "Si goes 1.92 Å, from Ni's site to Si's site"], "saddle, eV": {"r²SCAN": 0.87, "PBEsol": 0.79, "RPBE": 0.76}}, {"hop": 4, "from form": 4, "to form": 4, "moves": ["Ni goes 2.24 Å, from Si's site to Ni's site", "Ni goes 2.2 Å, from Ni's site to Si's site"], "saddle, eV": {"r²SCAN": 0.82, "PBEsol": 0.79, "RPBE": 0.77}}, {"hop": 5, "from form": 8, "to form": 11, "moves": ["Ni goes 2.0 Å, from Ni's site to Si's site"], "saddle, eV": {"r²SCAN": 0.93, "PBEsol": 0.78, "RPBE": 0.84}}, {"hop": 6, "from form": 12, "to form": 13, "moves": ["Ni goes 1.6 Å, from Ni's site to Si's site"], "saddle, eV": {"r²SCAN": 1.13, "PBEsol": 1.09, "RPBE": 1.01}, "r²SCAN Vineyard prefactor from form 1, THz": 11.0}, {"hop": 7, "from form": 11, "to form": 8, "moves": ["Ni goes 2.15 Å along about ⟨100⟩, from Si's site to Ni's site"], "saddle, eV": {"r²SCAN": 1.33, "PBEsol": 1.21, "RPBE": 1.19}}, {"hop": 8, "from form": 9, "to form": 12, "moves": ["Ni goes 2.32 Å, from Ni's site to Si's site", "Ni goes 2.21 Å, from Si's site to Ni's site", "Si goes 1.19 Å, from off the sites to Ni's site"], "saddle, eV": {"r²SCAN": 1.65, "PBEsol": 1.53, "RPBE": 1.46}}, {"hop": 9, "from form": 7, "to form": 10, "moves": ["Ni goes 2.54 Å, from Ni's site to Si's site"], "saddle, eV": {"r²SCAN": 1.76, "PBEsol": 1.7, "RPBE": 1.55}}, {"hop": 10, "from form": 6, "to form": 4, "moves": ["Si goes 2.95 Å along about ⟨20-1⟩, from Si's site to Si's site"], "saddle, eV": {"r²SCAN": 2.25, "PBEsol": 2.29, "RPBE": 1.99}, "r²SCAN Vineyard prefactor from form 1, THz": 5.9}, {"hop": 11, "from form": 3, "to form": 2, "moves": ["Si goes 2.92 Å along about ⟨20-1⟩, from Si's site to Si's site"], "saddle, eV": {"r²SCAN": 2.3, "PBEsol": 2.33, "RPBE": 2.02}, "r²SCAN Vineyard prefactor from form 1, THz": 7.9}, {"hop": 12, "from form": 2, "to form": 8, "moves": ["Si goes 2.96 Å, from Si's site to Si's site"], "saddle, eV": {"r²SCAN": 2.28, "PBEsol": 2.22, "RPBE": 2.03}, "r²SCAN Vineyard prefactor from form 1, THz": 18.0}, {"hop": 13, "from form": 6, "to form": 8, "moves": ["Si goes 2.92 Å along about ⟨201⟩, from Si's site to Si's site"], "saddle, eV": {"r²SCAN": 2.38, "PBEsol": 2.4, "RPBE": 2.09}, "r²SCAN Vineyard prefactor from form 1, THz": 12.0}, {"hop": 14, "from form": 2, "to form": 7, "moves": ["Si goes 2.95 Å along about ⟨201⟩, from Si's site to Si's site"], "saddle, eV": {"r²SCAN": 2.4, "PBEsol": 2.44, "RPBE": 2.12}, "r²SCAN Vineyard prefactor from form 1, THz": 5.7}], "directions": {"along a": {"the hops in one period of r²SCAN's route, each in some orientation and sense": [12, 5, 7, 12, 1, 8, 3, 4, 3, 8, 1], "limiting hop": {"r²SCAN": 12, "PBEsol": 12, "RPBE": 12}, "migration barrier, eV": {"r²SCAN": 2.28, "PBEsol": 2.22, "RPBE": 2.03, "spread": "0.25 eV, or 12% of their mean size"}, "activation energy, with its formation, eV": {"r²SCAN": 4.16, "PBEsol": 4.29, "RPBE": 3.71, "spread": "0.58 eV, or 14% of their mean size"}, "r²SCAN migration volume": 5.0, "rates": {"r²SCAN unstable mode, i THz": 5.1, "r²SCAN Vineyard prefactor from form 1, in the fixed cell, THz": 18.0, "prefactor with thermal expansion, as used, THz": 360.0, "log10 of the passages over one such saddle each way, per second, over the number of defects in the lowest form": {"100 °C": {"r²SCAN": -16.3, "PBEsol": -15.5, "RPBE": -12.9, "spread": 3.4}, "300 °C": {"r²SCAN": -5.5, "PBEsol": -5.0, "RPBE": -3.3, "spread": 2.2}, "400 °C": {"r²SCAN": -2.5, "PBEsol": -2.1, "RPBE": -0.6, "spread": 1.9}}}, "log10 of the defect's own diffusion coefficient at 300 °C, in cm²/s": {"r²SCAN": -21.1, "PBEsol": -20.7, "RPBE": -18.8}, "limiting saddle, in r²SCAN": {"moving atoms": [{"element": "Si", "off the straight line": 0.49, "neighbours": {"Ni": "1 at 2.06, 1 at 2.09, 1 at 2.17, 1 at 2.28, 1 at 2.39, 1 at 2.56"}, "Bader charge": 1.06, "Bader volume": 10.9}], "structure": {"elements, in order": "Si46Ni97", "positions": [[10.8994, 2.7725, -0.8004], [11.3973, 0.9611, -4.3445], [13.4632, 2.7973, -2.8054], [8.7158, 0.9509, 0.7964], [15.7308, 2.7716, -0.6213], [6.3445, 0.8957, 2.7517], [18.3253, 2.7737, -2.6836], [8.7612, 4.5941, 0.8145], [5.956, 6.4952, -7.7961], [16.2046, 4.6296, -4.2365], [8.4536, 6.5031, -9.7003], [8.8039, 8.3423, -6.2058], [15.8286, 10.1476, -7.7855], [6.3556, 8.325, -4.3186], [8.4055, 10.1312, -2.7006], [13.8049, 0.9252, 0.7507], [10.561, 2.7974, -7.7378], [11.2666, 0.9137, 2.659], [3.5695, 2.765, -2.8845], [10.9433, 6.46, -0.8239], [11.3766, 4.6214, -4.3457], [13.3414, 6.482, -2.7247], [13.803, 4.6243, 0.7471], [11.0088, 6.4746, -7.8264], [11.3, 4.621, 2.6719], [3.5144, 6.4715, -2.6905], [13.7841, 8.2738, -6.2233], [10.9234, 10.1487, -0.8358], [11.2725, 8.3152, -4.3341], [13.4414, 10.1699, -2.7064], [3.9192, 8.3634, -6.2249], [10.9424, 10.1811, -7.8393], [1.4471, 8.3409, -4.3257], [13.3372, 10.1622, -9.7145], [8.8586, 0.9182, -6.2168], [4.5152, 3.3997, 0.2076], [6.4209, 0.9287, -4.2379], [8.3834, 2.7737, -2.69], [8.829, 4.6352, -6.2082], [5.8864, 6.3894, -0.7477], [6.3988, 4.6208, -4.2479], [8.458, 6.4502, -2.6877], [8.8177, 8.2931, 0.8121], [5.8332, 10.3208, -7.7151], [16.2413, 8.3104, -4.309], [8.4593, 10.1905, -9.701], [14.6072, 0.9008, -1.4713], [10.0893, 2.7876, -5.4999], [12.128, 0.9755, -2.0599], [12.5867, 2.8141, -5.0722], [13.8804, 0.8761, -3.9136], [10.6844, 2.7821, -3.0725], [1.5596, 0.922, 0.3749], [13.2059, 2.7789, -0.4788], [9.6323, 0.8661, 5.5346], [5.2223, 2.7554, 2.0278], [17.0809, 0.8492, -1.9997], [7.6577, 2.7823, 2.1048], [9.0203, 0.9119, 3.0823], [15.8416, 2.7681, -2.8186], [6.4692, 1.0991, 0.454], [8.196, 2.7798, -7.4273], [9.6514, 4.7215, -8.45], [15.0138, 6.4564, -5.5101], [17.0928, 4.6974, -2.0092], [17.4842, 6.4504, -4.921], [9.0583, 4.6292, 3.0994], [15.6269, 6.4913, -3.063], [6.4718, 4.5373, 0.4527], [8.2099, 6.5054, -7.4109], [9.649, 8.2848, -1.4279], [5.1433, 10.1855, -5.4961], [7.1885, 8.2839, -2.049], [7.6122, 10.1688, -4.9364], [9.0232, 8.2947, -3.9269], [5.767, 10.1384, -3.0527], [6.5299, 8.3699, -6.6034], [18.0996, 10.1363, -7.4134], [4.6895, 1.0097, -1.6019], [10.0763, 2.7598, 1.4303], [2.2104, 0.7873, -2.1757], [12.5359, 2.767, 1.9985], [14.0009, 0.8871, 3.0024], [10.744, 2.7642, 3.9483], [11.5342, 0.9262, 0.4025], [2.8551, 2.663, -0.8336], [14.6062, 4.6401, -1.4908], [10.092, 6.473, -5.6114], [12.1297, 4.5934, -2.0691], [12.5323, 6.5351, -4.9888], [13.8766, 4.6997, -3.9956], [10.7201, 6.4535, -3.1005], [11.55, 4.5952, -6.6209], [13.2106, 6.4916, -0.4368], [4.7232, 4.5818, -1.6041], [10.0743, 6.444, 1.4053], [2.2341, 4.6748, -2.1322], [2.6762, 6.4878, -4.9732], [4.1068, 4.6621, -3.9962], [10.706, 6.499, -10.1201], [11.5261, 4.6174, 0.4049], [13.2574, 6.3802, -7.4023], [4.739, 8.3616, -8.4676], [10.059, 10.2042, -5.6259], [12.1195, 8.3359, -2.092], [12.5344, 10.1529, -4.9489], [13.9739, 8.3234, -3.9361], [10.6371, 10.127, -3.1273], [11.5177, 8.3337, -6.6038], [3.3154, 10.1996, -7.4498], [14.5877, 8.2895, -8.459], [10.0829, 10.1437, -12.5901], [12.1164, 8.3267, -9.0851], [2.6794, 10.1561, -4.9981], [4.0837, 8.3162, -3.928], [10.7266, 10.2087, -10.1136], [11.5108, 8.3099, 0.4], [13.2051, 10.1487, -7.4275], [9.644, 0.9159, -1.4098], [15.0072, 2.7797, 1.546], [7.1907, 0.8982, -1.9896], [7.6309, 2.7758, -4.9566], [9.0784, 0.9407, -3.9275], [5.8902, 2.7755, -3.0119], [16.4193, 0.9026, 0.4703], [8.1827, 2.7881, -0.4445], [9.6511, 4.631, -1.4168], [5.1493, 6.5094, -5.564], [7.1982, 4.6655, -2.0123], [7.6221, 6.4664, -4.9279], [9.0731, 4.6141, -3.926], [5.7848, 6.4798, -3.0733], [6.5416, 4.6452, -6.5472], [8.1782, 6.4464, -0.4065], [9.665, 8.331, -8.4236], [15.0194, 10.1281, -5.5534], [7.2055, 8.3294, -9.0624], [17.4925, 10.1712, -4.9289], [9.0523, 8.3357, -10.9276], [5.8308, 10.1616, -10.0632], [16.4158, 8.2855, -6.5915], [8.15, 10.1835, -7.4346], [4.0074, 1.1121, 0.6825]]}}}, "along b": {"the hops in one period of r²SCAN's route, each in some orientation and sense": [6, 6, 3, 4, 3, 6, 6, 3, 4, 3], "limiting hop": {"r²SCAN": 6, "PBEsol": 6, "RPBE": 6}, "migration barrier, eV": {"r²SCAN": 1.13, "PBEsol": 1.09, "RPBE": 1.01, "spread": "0.11 eV, or 10% of their mean size"}, "form 1 isn't on this route, whose barrier from its own lowest form is, in eV": {"r²SCAN": 1.08, "PBEsol": 1.05, "RPBE": 0.97}, "activation energy, with its formation, eV": {"r²SCAN": 3.0, "PBEsol": 3.15, "RPBE": 2.69, "spread": "0.46 eV, or 16% of their mean size"}, "r²SCAN migration volume": 1.0, "rates": {"r²SCAN unstable mode, i THz": 2.4, "r²SCAN Vineyard prefactor from form 1, in the fixed cell, THz": 11.0, "prefactor with thermal expansion, as used, THz": 21.0, "log10 of the passages over one such saddle each way, per second, over the number of defects in the lowest form": {"100 °C": {"r²SCAN": -1.9, "PBEsol": -1.4, "RPBE": -0.4, "spread": 1.5}, "300 °C": {"r²SCAN": 3.4, "PBEsol": 3.8, "RPBE": 4.4, "spread": 1.0}, "400 °C": {"r²SCAN": 4.9, "PBEsol": 5.2, "RPBE": 5.7, "spread": 0.8}}}, "log10 of the defect's own diffusion coefficient at 300 °C, in cm²/s": {"r²SCAN": -13.1, "PBEsol": -12.8, "RPBE": -12.1}, "limiting saddle, in r²SCAN": {"moving atoms": [{"element": "Ni", "off the straight line": 0.05, "neighbours": {"Si": "1 at 2.30, 1 at 2.33, 1 at 2.40", "Ni": "1 at 2.37, 1 at 2.43, 2 at 2.45, 1 at 2.64, 1 at 2.87"}, "Bader charge": -0.12, "Bader volume": 11.9}], "structure": {"elements, in order": "Si46Ni97", "positions": [[10.8794, 2.7709, -0.7717], [11.337, 0.9148, -4.2665], [13.2468, 2.7899, -2.7039], [8.8367, 0.9187, 0.807], [15.8348, 2.7735, -0.8748], [6.1193, 0.9645, 2.5759], [18.496, 2.7697, -2.6589], [8.9054, 4.6286, 0.7935], [5.9825, 6.4521, -7.8363], [16.0882, 4.6118, -4.3916], [8.4196, 6.4418, -9.7096], [8.8035, 8.33, -6.1882], [15.8249, 10.1751, -7.8311], [6.3578, 8.3464, -4.3226], [8.4141, 10.2109, -2.6971], [13.7603, 0.9239, 0.7766], [11.3766, 0.9113, 2.7235], [3.4728, 2.7706, -2.7762], [12.8766, 2.8635, -7.2969], [10.8734, 6.4916, -0.7842], [11.3466, 4.6449, -4.2547], [13.3387, 6.4953, -2.6914], [13.7514, 4.6218, 0.8035], [10.9569, 6.442, -7.7754], [11.3498, 4.637, 2.7199], [3.5015, 6.4478, -2.6511], [13.7973, 8.278, -6.2088], [10.9751, 10.2035, -0.7697], [11.2697, 8.3295, -4.2868], [13.3689, 10.19, -2.681], [3.9133, 8.3295, -6.2162], [10.8904, 10.1514, -7.7965], [1.4347, 8.3248, -4.2909], [13.3303, 10.1432, -9.7005], [8.935, 0.9496, -6.262], [5.9717, 2.7579, -0.7315], [6.368, 0.9271, -4.3272], [8.4176, 2.776, -2.7224], [8.9568, 4.595, -6.273], [5.8969, 6.4079, -0.7927], [6.3647, 4.6168, -4.3337], [8.4107, 6.4781, -2.712], [8.794, 8.3195, 0.8198], [5.8919, 10.2009, -7.7933], [16.2127, 8.2873, -4.3341], [8.4185, 10.1631, -9.7135], [14.5727, 0.9215, -1.4493], [10.0678, 2.7691, -5.4485], [12.0879, 0.9021, -1.9986], [12.4951, 2.7833, -4.945], [13.7978, 0.9016, -3.8769], [10.6944, 2.7761, -3.0407], [1.694, 0.9058, 0.5035], [13.1648, 2.7783, -0.4331], [9.6055, 0.8246, 5.5196], [4.7304, 3.5581, 1.0679], [17.0061, 1.0275, -2.2111], [7.5826, 2.7456, 2.1397], [9.1216, 0.9343, 3.0602], [15.4435, 2.7866, -3.1916], [6.6157, 0.9097, 0.3967], [8.2107, 2.7719, -7.446], [9.5997, 4.7249, -8.5177], [14.9935, 6.3731, -5.574], [17.011, 4.5312, -2.1828], [17.4814, 6.4516, -4.9271], [9.0825, 4.6102, 3.0522], [15.6082, 6.4575, -3.0966], [6.7191, 4.6578, 0.3823], [8.2235, 6.4833, -7.4132], [9.6525, 8.3639, -1.4188], [5.1595, 10.1313, -5.5444], [7.173, 8.3363, -2.0757], [7.6055, 10.2327, -4.9181], [8.9996, 8.3427, -3.9087], [5.735, 10.1898, -3.0904], [6.5508, 8.315, -6.6097], [18.0645, 10.1576, -7.4162], [4.7311, 0.9641, -1.5517], [10.0835, 2.7628, 1.4596], [2.274, 0.9569, -1.9843], [12.5725, 2.7844, 2.0029], [13.9593, 0.9083, 3.0515], [10.8402, 2.7753, 3.8779], [11.4773, 0.9093, 0.4395], [0.8389, 2.7823, -0.7455], [14.5729, 4.6284, -1.44], [10.0631, 6.5069, -5.5422], [12.0871, 4.6567, -1.9981], [12.5256, 6.537, -4.9539], [13.8065, 4.667, -3.9022], [10.6775, 6.4893, -3.0602], [11.5536, 4.6594, -6.4857], [13.1585, 6.4759, -0.4105], [4.6692, 4.5005, -1.401], [10.0836, 6.5066, 1.4644], [2.2559, 4.6028, -1.9805], [2.6908, 6.4809, -4.9369], [4.1035, 4.6408, -3.9107], [10.7171, 6.4719, -10.0757], [11.4634, 4.636, 0.436], [13.2242, 6.4102, -7.3876], [4.7226, 8.3094, -8.4605], [10.0774, 10.1491, -5.5531], [12.1196, 8.3422, -2.0476], [12.55, 10.1434, -4.9455], [13.9613, 8.328, -3.9224], [10.7168, 10.1758, -3.0613], [11.5148, 8.3121, -6.5739], [3.3884, 10.227, -7.4059], [14.577, 8.3019, -8.4592], [10.0659, 10.144, -12.566], [12.1096, 8.3091, -9.0595], [2.6808, 10.1366, -4.9738], [4.0876, 8.3028, -3.9176], [10.685, 10.1637, -10.079], [11.512, 8.3316, 0.4306], [13.1728, 10.1456, -7.4191], [9.631, 0.909, -1.4338], [15.0361, 2.7751, 1.3974], [7.1855, 0.9176, -2.0747], [7.6109, 2.7707, -4.9586], [9.0323, 0.9143, -3.9403], [5.7689, 2.7728, -3.0802], [16.4687, 0.9254, 0.3865], [8.2536, 2.7691, -0.4173], [9.6268, 4.6284, -1.4551], [5.1554, 6.4556, -5.5885], [7.1681, 4.6296, -2.0873], [7.6046, 6.4828, -4.9507], [9.0354, 4.6356, -3.9517], [5.7726, 6.4766, -3.0931], [6.6213, 4.6174, -6.6167], [8.2379, 6.4968, -0.4325], [9.6564, 8.2903, -8.4288], [15.0168, 10.1712, -5.5869], [7.182, 8.3037, -9.0851], [17.4687, 10.1541, -4.9527], [9.0236, 8.3118, -10.918], [5.7878, 10.1511, -10.1109], [16.39, 8.2904, -6.6103], [8.215, 10.1455, -7.4337], [4.1799, 1.2062, 0.7728]]}}}, "along c": {"the hops in one period of r²SCAN's route, each in some orientation and sense": [14, 9, 2, 11, 12, 5, 7, 12, 11, 2, 9, 14, 12, 5, 7, 12], "limiting hop": {"r²SCAN": 14, "PBEsol": 14, "RPBE": 14}, "migration barrier, eV": {"r²SCAN": 2.4, "PBEsol": 2.44, "RPBE": 2.12, "spread": "0.32 eV, or 14% of their mean size"}, "activation energy, with its formation, eV": {"r²SCAN": 4.27, "PBEsol": 4.5, "RPBE": 3.8, "spread": "0.70 eV, or 17% of their mean size"}, "r²SCAN migration volume": 7.1, "rates": {"r²SCAN unstable mode, i THz": 5.6, "r²SCAN Vineyard prefactor from form 1, in the fixed cell, THz": 5.7, "prefactor with thermal expansion, as used, THz": 390.0, "log10 of the passages over one such saddle each way, per second, over the number of defects in the lowest form": {"100 °C": {"r²SCAN": -17.8, "PBEsol": -18.3, "RPBE": -14.1, "spread": 4.2}, "300 °C": {"r²SCAN": -6.5, "PBEsol": -6.9, "RPBE": -4.1, "spread": 2.8}, "400 °C": {"r²SCAN": -3.4, "PBEsol": -3.7, "RPBE": -1.3, "spread": 2.4}}}, "log10 of the defect's own diffusion coefficient at 300 °C, in cm²/s": {"r²SCAN": -21.9, "PBEsol": -22.3, "RPBE": -19.5}, "limiting saddle, in r²SCAN": {"moving atoms": [{"element": "Si", "off the straight line": 0.29, "neighbours": {"Ni": "1 at 2.07, 1 at 2.10, 1 at 2.15, 1 at 2.16"}, "Bader charge": 1.14, "Bader volume": 10.7}], "structure": {"elements, in order": "Si46Ni97", "positions": [[10.8676, 2.761, -0.7651], [11.3939, 0.9138, -4.2993], [13.3169, 2.6741, -2.5913], [8.777, 0.9342, 0.8159], [15.8439, 2.7642, -0.8416], [6.2079, 0.9695, 2.6452], [18.215, 2.806, -2.7589], [8.8048, 4.6025, 0.8376], [5.9998, 6.4365, -7.9171], [14.8283, 4.9138, -5.35], [8.328, 6.4271, -9.7837], [8.827, 8.3048, -6.2167], [15.9352, 10.1888, -7.8589], [6.3647, 8.3207, -4.3589], [8.443, 10.1829, -2.7279], [13.7454, 0.8951, 0.8233], [10.9856, 2.7911, -7.7742], [11.2842, 0.9398, 2.7413], [3.5321, 2.7788, -2.6641], [10.8536, 6.4528, -0.7811], [11.377, 4.5904, -4.2909], [13.3472, 6.4805, -2.6329], [13.7262, 4.6126, 0.8407], [10.9219, 6.4223, -7.7881], [11.2987, 4.624, 2.7642], [3.5348, 6.473, -2.6355], [13.525, 8.3885, -6.195], [10.8966, 10.1952, -0.7919], [11.3483, 8.2985, -4.289], [13.3822, 10.1748, -2.6886], [3.8727, 8.3016, -6.1832], [10.8024, 10.1691, -7.7942], [1.4162, 8.3104, -4.2769], [13.3558, 10.1396, -9.6822], [8.8856, 0.9577, -6.2082], [5.8597, 2.7672, -0.7674], [6.354, 0.9227, -4.3286], [8.4375, 2.764, -2.7134], [8.8459, 4.6117, -6.2183], [6.0662, 6.5139, -0.8868], [6.3471, 4.6108, -4.3422], [8.4826, 6.4648, -2.729], [8.9763, 8.3304, 0.792], [5.8709, 10.1703, -7.7863], [16.2763, 8.3194, -4.3351], [8.4165, 10.1687, -9.7149], [14.5671, 0.899, -1.3903], [10.1099, 2.7911, -5.5566], [12.0654, 0.8798, -1.9947], [12.5757, 2.7369, -4.9999], [13.8579, 0.8971, -3.8662], [10.7198, 2.7523, -3.0615], [1.6621, 0.931, 0.43], [13.1354, 2.7502, -0.3476], [9.6722, 0.9696, 5.5448], [5.1613, 2.7875, 1.4391], [17.0245, 0.9413, -2.1193], [7.5936, 2.772, 2.0363], [9.0328, 0.9421, 3.0852], [15.5735, 2.8406, -3.1091], [6.5384, 0.9089, 0.4041], [8.2471, 2.7748, -7.4516], [9.6576, 4.6004, -8.4555], [15.1059, 6.9443, -5.7934], [17.0191, 4.6155, -2.0441], [17.4711, 6.437, -5.0133], [9.0407, 4.6174, 3.0815], [15.5575, 6.3585, -3.2393], [6.6261, 4.6531, 0.3035], [8.2554, 6.4507, -7.4553], [9.6682, 8.3309, -1.4881], [5.1733, 10.0513, -5.5302], [7.2021, 8.3192, -2.1467], [7.5982, 10.2137, -4.9284], [9.0596, 8.3142, -3.9564], [5.7481, 10.1802, -3.0929], [6.5807, 8.2765, -6.6384], [18.2123, 10.2188, -7.4476], [4.7084, 0.9164, -1.535], [10.0611, 2.7586, 1.4798], [2.2574, 0.9306, -2.0553], [12.536, 2.7775, 2.1154], [13.9643, 0.9271, 3.0743], [10.6689, 2.7827, 3.9703], [11.4518, 0.9212, 0.461], [3.3734, 2.8578, -0.4192], [14.5503, 4.6121, -1.3754], [10.102, 6.4338, -5.5429], [12.0466, 4.5907, -1.9092], [12.6458, 6.4529, -4.9466], [13.6624, 4.5297, -3.6805], [10.7617, 6.4478, -3.0798], [11.5843, 4.616, -6.5444], [13.1146, 6.4609, -0.3728], [4.754, 4.6687, -1.4938], [10.0866, 6.4523, 1.4949], [2.2643, 4.631, -2.0266], [2.6837, 6.4751, -4.8904], [4.0917, 4.6234, -3.9086], [10.653, 6.4752, -10.0503], [11.4481, 4.6101, 0.4914], [13.1814, 6.4233, -7.3943], [4.7132, 8.2676, -8.4439], [10.0421, 10.1819, -5.5384], [12.1194, 8.3222, -2.0437], [12.5314, 10.1891, -4.9275], [13.9615, 8.3424, -3.9106], [10.7117, 10.1579, -3.0799], [11.3487, 8.3066, -6.5893], [3.2859, 10.1153, -7.448], [14.5993, 8.3478, -8.3455], [10.113, 10.2005, -12.5439], [12.105, 8.3064, -9.0446], [2.6976, 10.1046, -4.9424], [4.1097, 8.2968, -3.8786], [10.6874, 10.1588, -10.079], [11.4588, 8.3148, 0.4288], [13.059, 10.187, -7.4327], [9.6079, 0.9306, -1.4218], [15.018, 2.7616, 1.4209], [7.174, 0.9147, -2.0745], [7.6333, 2.7671, -4.9523], [9.0887, 0.9286, -3.9271], [5.7981, 2.7717, -3.0927], [16.4682, 0.9272, 0.4068], [8.1809, 2.763, -0.4368], [9.6177, 4.5898, -1.4255], [5.1521, 6.4585, -5.6171], [7.2061, 4.6378, -2.1365], [7.6296, 6.4517, -4.9534], [9.0944, 4.6071, -3.9403], [5.7775, 6.4745, -3.1341], [6.576, 4.614, -6.6026], [8.3212, 6.4809, -0.4358], [9.6146, 8.2954, -8.4717], [15.0268, 10.1033, -5.6555], [7.1475, 8.2882, -9.1105], [17.5053, 10.211, -4.9591], [8.99, 8.3135, -10.9384], [5.7861, 10.1597, -10.1192], [16.6764, 8.4259, -6.6673], [8.1896, 10.1544, -7.4336], [4.0377, 0.8953, 0.7632]]}}}}, "for reference, copper's vacancy, calculated alike": {"migration barrier, eV": {"r²SCAN": 0.81, "PBEsol": 0.82, "RPBE": 0.69}, "activation energy, with its formation, eV": {"r²SCAN": 1.96, "PBEsol": 2.07, "RPBE": 1.68}}, "doubts": ["Some of these results are doubtful; see the notes after them."], "notes_on_the_results": {"doubts": ["The potential's search left paths untried or unsettled that might be lower along a and along c.", "The search found other magnetic states, lower by up to 0.06 eV in r²SCAN. Their energies are used, but their structures weren't relaxed again. r²SCAN tends to overstate metals' magnetism."]}, "run_times": ["r²SCAN relaxation of the crystal, and its stresses in each functional, in our DFT code (12 atoms): 153 s on 16 vCPUs (AMD EPYC).", "r²SCAN relaxation in our DFT code, 14 runs (143 to 144 atoms): 8 to 14 s each on one H200.", "r²SCAN single point, with a search for lower electronic states, in our DFT code (144 atoms): 531 s on 16 vCPUs (AMD EPYC).", "PBEsol single point, with a search for lower electronic states, in our DFT code, 28 runs (143 to 144 atoms): 17 to 28 s each on one H200.", "RPBE single point, with a search for lower electronic states, in our DFT code, 28 runs (143 to 144 atoms): 18 to 28 s each on one H200.", "r²SCAN vibrations in our DFT code, 6 runs (143 to 144 atoms): 29 to 1,545 s each on one H200.", "search for forms and paths on a learned potential (143 atoms): 5,804 s on 16 vCPUs (Intel Xeon).", "r²SCAN single points on proposed structures in our DFT code, 9 runs (143 atoms): 164 to 442 s each on 16 vCPUs (AMD EPYC).", "r²SCAN climbing-image elastic band in our DFT code, 14 runs (143 atoms): 28 to 41 s each on one H200.", "r²SCAN single point, with a search for lower electronic states, in our DFT code, 27 runs (143 atoms): 30 to 66 s each on one H200."]}